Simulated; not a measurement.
{"material": "LiRuIn2", "structure_type": "space group Fm-3m", "space_group": "Fm-3m (225)", "method": "Plane-wave PAW DFT, on a perfect, fully ordered crystal. r²SCAN, PBEsol and RPBE each relaxed it at 0 K within its space group, and searched its primitive cell for a lower electronic or magnetic state. Each keeps its own lattice. The main method is r²SCAN, whose lattice and moments any further method takes, with no such search. Spin–orbit coupling is left out unless it's named. The values are thermal means at 295 K over the interpolated bands' Fermi surface, of both spins. ρλ is the resistivity times the mean free path if every state has the same path, and at equal specularity and reflection a lower one usually means that walls and grain boundaries cost less. Its mean is that of the mean conductivity. The ballistic conductance is per area of the named plane. Sheets are counted in the double-zone scheme where the space group sticks bands together. These values have no lab check of their own.", "conventional_cell_by_method": {"r²SCAN": {"a_A": 6.4656}, "PBEsol": {"a_A": 6.4265}, "RPBE": {"a_A": 6.5845}}, "primitive_cell_in_r²SCAN": {"vectors_A": [[0.0, 3.2328, 3.2328], [3.2328, 0.0, 3.2328], [3.2328, 3.2328, 0.0]], "fractional_sites": [["Li", 0.0, 0.0, 0.0], ["Ru", 0.5, 0.5, 0.5], ["In", 0.25, 0.25, 0.25], ["In", 0.75, 0.75, 0.75]]}, "by_method": {"r²SCAN": {"rho_lambda_1e-16_ohm_m2": 9.89, "ballistic_conductance_1e15_S_m2": {"(001)": 0.768, "(110)": 0.756, "(111)": 0.744, "mean over all planes": 0.759}, "area_of_both_spins_per_A2": 30.9, "mean_speed_1e5_m_s": 7.48, "states_per_eV_and_atom": 0.481}, "PBEsol": {"rho_lambda_1e-16_ohm_m2": 9.8, "ballistic_conductance_1e15_S_m2": {"(001)": 0.776, "(110)": 0.762, "(111)": 0.751, "mean over all planes": 0.765}, "area_of_both_spins_per_A2": 31.2, "mean_speed_1e5_m_s": 7.24, "states_per_eV_and_atom": 0.49}, "RPBE": {"rho_lambda_1e-16_ohm_m2": 10.4, "ballistic_conductance_1e15_S_m2": {"(001)": 0.737, "(110)": 0.72, "(111)": 0.71, "mean over all planes": 0.724}, "area_of_both_spins_per_A2": 29.5, "mean_speed_1e5_m_s": 6.85, "states_per_eV_and_atom": 0.527}, "r²SCAN with spin–orbit coupling": {"rho_lambda_1e-16_ohm_m2": 10.0, "ballistic_conductance_1e15_S_m2": {"(001)": 0.754, "(110)": 0.746, "(111)": 0.735, "mean over all planes": 0.747}, "area_of_both_spins_per_A2": 30.5, "mean_speed_1e5_m_s": 7.36, "states_per_eV_and_atom": 0.481}, "LAK": {"rho_lambda_1e-16_ohm_m2": 9.89, "ballistic_conductance_1e15_S_m2": {"(001)": 0.766, "(110)": 0.756, "(111)": 0.745, "mean over all planes": 0.758}, "area_of_both_spins_per_A2": 30.9, "mean_speed_1e5_m_s": 7.51, "states_per_eV_and_atom": 0.476}, "TASK": {"rho_lambda_1e-16_ohm_m2": 9.86, "ballistic_conductance_1e15_S_m2": {"(001)": 0.772, "(110)": 0.758, "(111)": 0.745, "mean over all planes": 0.761}, "area_of_both_spins_per_A2": 31.0, "mean_speed_1e5_m_s": 8.02, "states_per_eV_and_atom": 0.452}, "HSE06": {"rho_lambda_1e-16_ohm_m2": 9.73, "ballistic_conductance_1e15_S_m2": {"(001)": 0.783, "(110)": 0.768, "(111)": 0.755, "mean over all planes": 0.771}, "area_of_both_spins_per_A2": 31.4, "mean_speed_1e5_m_s": 8.61, "states_per_eV_and_atom": 0.431}}, "mean_rho_lambda": {"range_across_methods_as_percent_of_their_mean": 6.2, "over_copper's_in_the_same_functional": {"r²SCAN": 1.5, "PBEsol": 1.5, "RPBE": 1.5, "r²SCAN with spin–orbit coupling": 1.52, "LAK": 1.5, "TASK": 1.5, "HSE06": 1.48}}, "sheets_in_r²SCAN_at_0_K_with_at_least_1_percent_of_the_area": [{"copies": 1, "form": "open", "percent_of_the_area": 46.0, "mean_speed_1e5_m_s": 7.09}, {"copies": 1, "form": "closed, around holes", "percent_of_the_area": 22.0, "mean_speed_1e5_m_s": 10.9}, {"copies": 3, "form": "closed, around electrons", "percent_of_the_area": 32.0, "mean_speed_1e5_m_s": 5.64}], "percent_of_the_projected_states_within_0.1_eV_of_the_Fermi_level_in_r²SCAN": {"Li s": 1, "Li p": 1, "Ru s": 3, "Ru p": 2, "Ru d": 58, "In s": 3, "In p": 32, "In d": 1}, "run_times": ["r²SCAN relaxation of the crystal, with a search for lower electronic states, in the DFT code (4 atoms): 33 s on 32 vCPUs (AMD EPYC 9755).", "PBEsol relaxation of the crystal, with a search for lower electronic states, in the DFT code (4 atoms): 17 s on 32 vCPUs (AMD EPYC).", "RPBE relaxation of the crystal, with a search for lower electronic states, in the DFT code (4 atoms): 37 s on 32 vCPUs (AMD EPYC 9755).", "r²SCAN Fermi surface, in the DFT code (4 atoms): 8 s on 16 vCPUs (AMD EPYC).", "PBEsol Fermi surface, in the DFT code (4 atoms): 8 s on 16 vCPUs (AMD EPYC).", "RPBE Fermi surface, in the DFT code (4 atoms): 6 s on 16 vCPUs (AMD EPYC).", "r²SCAN with spin–orbit coupling Fermi surface, in the DFT code (4 atoms): 19 s on 16 vCPUs (Intel Xeon).", "LAK Fermi surface, in the DFT code (4 atoms): 8 s on 16 vCPUs (Intel Xeon 6975P-C).", "TASK Fermi surface, in the DFT code (4 atoms): 13 s on 16 vCPUs (Intel Xeon).", "HSE06 Fermi surface, in the DFT code (4 atoms): 12 s on 16 vCPUs (AMD EPYC)."]}